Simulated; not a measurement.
{"property": "energy of slip along a plane", "host": "RuAl", "host_structure": "B2", "slip": "slip by [0 0 1] on (1 1 0)", "condition": "−2% of biaxial strain", "series": ["The slip by [0 0 1] on (1 1 0) in B2 RuAl, by biaxial strain"], "definition": "It's the generalised stacking-fault energy: the excess over the perfect crystal, for each unit of area, as the crystal above a plane slips on that below. Its highest value is the unstable fault energy, and isn't a dislocation's Peierls barrier. On the straight path the atoms and the cell relax only along the normal. Its second half mirrors its first. On the free path they also relax sideways, at right angles to the vector. No atom relaxes along the vector, and the plane keeps its smallest cell, so a lower route may exist. The strain lies in the fault's plane, and the crystal is free along the normal.", "method": "r²SCAN, with plane waves and PAW, in a leaning periodic cell of 20 atoms with no vacuum, and one slip plane in its 21 Å. The learned potential PET-MAD mapped 121 shifts, up to 1.0 Å to either side of the straight path, in the unstrained neutral crystal. Its lowest route gave the free path's starts. The plane waves faded out smoothly about a cutoff of 450 eV, with Gaussian smearing of 0.2 eV, and energies are taken to zero width. It was relaxed on 11×8×2 (generalised) k-points, and its energy is on 19×14×2 (generalised). The DFT code's search for lower electronic states ran on each final structure, and included magnetic ones. PBEsol, RPBE and LDA repeated the highest points as single points on r²SCAN's structures, at 360, 360 and 360 eV. The structures were scaled by 0.998 for PBEsol, 1.013 for RPBE and 0.990 for LDA, which brings the pure host to that functional's own volume. There is no spin–orbit coupling, and no vibration or temperature. Neighbours are listed out to 3.15 Å, or to 1.22 times the nearest one's distance if that is more.", "known_errors": "The energy of slip hasn't been checked against measurements. Cells half as long again moved six curves' tops by 0.3% on average. A search on a wider grid, with about four times the points, found no lower unbroken path for any of 20 curves drawn at random. The effect of strain or of carriers hasn't been checked against measurements.", "doubts": ["Some of these results are doubtful; see the notes after them."], "geometry_r2SCAN": {"vector_in_the_printed_cells_ang": [-2.924, 0.0, 0.0], "its_length_ang": 2.924, "gap_between_the_atomic_planes_ang": 2.14}, "straight_path": {"highest_energy_mJ_per_m2": {"r2SCAN": 1024, "PBEsol": 1138, "RPBE": 974, "LDA": 1154}, "agreement": "The methods agree on the sign. They span 180, or 17% of their mean size.", "its_share_of_the_vector": 0.5, "steepest_slope_r2SCAN_GPa": 16.74, "curve_r2SCAN": {"share_of_the_vector": [0.1, 0.2, 0.3, 0.4, 0.5], "energy_mJ_per_m2": [252, 719, 968, 1020, 1024], "restoring_stress_GPa": [15.02, 13.93, 4.67, 0.41, 0.0], "expansion_along_the_normal_ang": [0.04, 0.14, 0.24, 0.29, 0.31], "largest_moment_muB": [0.0, 0.0, 0.34, 0.39, 0.39], "shortest_distance_across_the_plane_ang": ["Al–Ru 2.48", "Al–Ru 2.46", "Al–Ru 2.47", "Ru–Al 2.46", "Al–Ru 2.45"]}, "at_the_highest_point_r2SCAN": {"on_the_coarser_mesh_mJ_per_m2": 1041, "nearest_inequivalent_atoms": [{"element": "Ru", "height_ang": -3.21, "neighbours_ang": "2 Al at 2.467, 4 Al at 2.532, 2 Al at 2.591, 2 Ru at 2.924, 2 Ru at 2.948, 2 Ru at 3.111", "bader_charge_e": -2.46, "moment_muB": 0.02}, {"element": "Al", "height_ang": -3.16, "neighbours_ang": "4 Ru at 2.532, 2 Ru at 2.606, 2 Ru at 2.698, 2 Al at 2.829, 2 Al at 2.924, 2 Al at 3.016", "bader_charge_e": 2.15, "moment_muB": -0.0}, {"element": "Al", "height_ang": -1.23, "neighbours_ang": "1 Ru at 2.452, 2 Ru at 2.467, 4 Ru at 2.554, 2 Al at 2.829, 2 Al at 2.924", "bader_charge_e": 2.03, "moment_muB": -0.0}, {"element": "Ru", "height_ang": -0.89, "neighbours_ang": "1 Al at 2.452, 4 Al at 2.554, 2 Al at 2.698, 2 Ru at 2.924, 2 Ru at 3.111", "bader_charge_e": -1.72, "moment_muB": 0.39}, {"element": "Ru", "height_ang": 1.23, "neighbours_ang": "1 Al at 2.452, 4 Al at 2.554, 2 Al at 2.698, 2 Ru at 2.924, 2 Ru at 3.111", "bader_charge_e": -1.72, "moment_muB": 0.39}, {"element": "Al", "height_ang": 1.56, "neighbours_ang": "1 Ru at 2.452, 2 Ru at 2.467, 4 Ru at 2.554, 2 Al at 2.829, 2 Al at 2.924", "bader_charge_e": 2.03, "moment_muB": -0.0}], "cell_ang": [[2.924, 0.0, 0.0], [0.0, 4.134, 0.0], [-1.462, 0.0, 21.709]], "atoms_ang": ["Ru 0.000 0.000 1.045", "Al 1.462 2.067 1.030", "Ru 0.000 2.067 3.166", "Al 1.462 0.000 3.197", "Ru 0.000 0.000 5.340", "Al 1.462 2.067 5.301", "Ru 0.000 2.067 7.441", "Al 1.462 0.000 7.498", "Ru 0.000 0.000 9.766", "Al 1.462 2.067 9.429", "Ru 1.462 2.067 11.881", "Al 0.000 0.000 12.218", "Ru 1.462 0.000 14.206", "Al 0.000 2.067 14.149", "Ru 1.462 2.067 16.307", "Al 0.000 0.000 16.346", "Ru 1.462 0.000 18.481", "Al 0.000 2.067 18.450", "Ru 1.462 2.067 20.602", "Al 0.000 0.000 20.617"]}}, "free_path": "It leapt 1.2 Å sideways between two points, past a ridge that wasn't calculated, so it gives no barrier.", "perfect_crystal_r2SCAN": {"space_group": "Pm-3m (221)", "unstrained_cell_to_which_the_indices_refer": {"a_ang": 2.983, "b_ang": 2.983, "c_ang": 2.983, "alpha": 90.0, "beta": 90.0, "gamma": 90.0}, "bulk_modulus_at_fixed_shape_and_sites_GPa": 220, "stress_xx_yy_zz_GPa_tension_positive": [-8.6, -10.3, 0.0], "atoms": [{"element": "Ru", "neighbours_ang": "4 Al at 2.532, 4 Al at 2.592, 2 Ru at 2.924, 4 Ru at 2.976", "bader_charge_e": -2.16}, {"element": "Al", "neighbours_ang": "4 Ru at 2.532, 4 Ru at 2.592, 2 Al at 2.924, 4 Al at 2.976", "bader_charge_e": 2.16}]}, "notes_on_the_results": {"doubts": ["r²SCAN gave atoms moments of up to 0.39 μB, though the host isn't a magnet. It tends to overstate metals' magnetism."]}, "run_times": ["r²SCAN relaxation of the perfect crystal, in the DFT code (2 atoms): 15 s on 8 vCPUs (AMD EPYC).", "a search of paths of slip on the learned potential PET-MAD (12 atoms): 22 s on 16 vCPUs (AMD EPYC).", "r²SCAN single points of the perfect crystal, in the DFT code (20 atoms): 73 s on 8 vCPUs (AMD EPYC).", "r²SCAN relaxations and single points along a slip, in the DFT code, 3 runs (20 atoms): 1,293 to 10,627 s each on 16 vCPUs (AMD EPYC, Intel Xeon).", "PBEsol search for the perfect crystal's volume, in the DFT code (2 atoms): 6 s on 8 vCPUs (AMD EPYC).", "PBEsol single points on r²SCAN's structures, in the DFT code (20 atoms): 207 s on 16 vCPUs (Intel Xeon).", "RPBE search for the perfect crystal's volume, in the DFT code (2 atoms): 9 s on 8 vCPUs (AMD EPYC).", "RPBE single points on r²SCAN's structures, in the DFT code (20 atoms): 176 s on 16 vCPUs (AMD EPYC 9755).", "LDA search for the perfect crystal's volume, in the DFT code (2 atoms): 6 s on 8 vCPUs (AMD EPYC).", "LDA single points on r²SCAN's structures, in the DFT code (20 atoms): 181 s on 16 vCPUs (Intel Xeon Platinum 8488C)."]}